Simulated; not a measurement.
{"formula": "LaPtGaSi", "space_group": "Cmcm", "property": "plasma frequency and Fermi velocity", "method": {"name": "r²SCAN", "program": "The DFT code and BoltzTraP2 26.3.1", "known_error": "In our tests on 28 metals, its plasma frequencies missed the measured ones by 13% in the median and were mostly too high, most of all in the magnets Fe and FeSn, at 1.7 and 2.6 times the measured."}, "notes": ["BoltzTraP2 interpolated the bands from 1454 irreducible k-points. The sums over the Fermi surface are at 300 K, without spin–orbit coupling. The plasma frequency is Drude's, unscreened. All electrons are taken to have one mean free path λ, which isn't calculated. Correlations that make electrons heavier are left out."], "values": {"plasma_frequency_eV": 4.69, "rms_fermi_velocity_1e5_m_per_s": 6.59, "resistivity_times_mean_free_path_1e-16_ohm_m2": 15.5, "lowest_plasma_frequency_eV": 2.55, "highest_plasma_frequency_eV": 5.71, "resistivity_times_mean_free_path_along_best_axis_1e-16_ohm_m2": 10.7, "resistivity_times_mean_free_path_along_worst_axis_1e-16_ohm_m2": 47.0}, "structure": {"cell": {"a": 4.373, "b": 17.352, "c": 4.332}, "sites": [["La", "4c", 0, 0.1115, 0.25], ["Pt", "4c", 0, 0.3154, 0.25], ["Ga", "4c", 0, 0.462, 0.25], ["Si", "4c", 0, 0.7503, 0.25]], "relaxed_in": "r²SCAN", "starting_structure": "a guess, made by putting other elements into another crystal's structure, and relaxing or resizing it with learned potentials"}, "ground_state": {"method": "r²SCAN", "program": "dft", "energy_above_hull_meV_per_atom": 0, "magnetic_order": "none"}, "notes_on_the_results": {"notes": ["The plasma frequency is 5.71 eV along c, 5.19 along a and 2.55 along b, with a root mean square of 4.69. On their own k-mesh, these sums have 0.40 states per eV and atom at the Fermi level.", "The resistivity times λ is 10.7 × 10⁻¹⁶ Ω m² along c, 12.8 along a and 47.0 along b, with a harmonic mean of 15.5."]}, "run_times": {"this_property": ["r²SCAN single point with band energies (8 atoms, 270 k-points, bands at 88 k-points): 12 s on 4 vCPUs (AMD EPYC).", "r²SCAN single point with band energies, 6 runs (8 atoms, 270 k-points): from 11 s (bands at 216 k-points) to 28 s (bands at 1,454 k-points) on 16 vCPUs (AMD EPYC), summing to 96 s.", "BoltzTraP2, band interpolation and Boltzmann transport, 4 runs (8 atoms, 5 bands): from 7 s (88 irreducible k-points) to 22 s (1,454 irreducible k-points) on 4 vCPUs (Intel Xeon), summing to 47 s.", "Together these used 30 vCPU-minutes."]}}